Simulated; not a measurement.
{"formula": "Ca3Rh4P4", "space_group": "Immm", "property": "Bader charges", "method": {"name": "r²SCAN, with Bader's analysis of the density", "program": "our DFT code", "known_error": "In our tests on over 100 crystals, our DFT code's and VASP's mean charges of an element differed by 0.01 e in the median, and by about 0.3 e at most, in perchlorates, where our DFT code's match a calculation with all the electrons."}, "notes": ["Sites are numbered by element in the order of the structure's list, and are given only where an element's atoms differ by 0.05 e or more.", "A Bader charge is not an oxidation state: in a salt it's usually smaller, and in an alloy it also counts how the atoms share the space.", "Our own script averages the atoms' charges, and gives any maximum of the density on a bond between two like atoms of a non-metal or metalloid to those atoms.", "Electrons between the atoms, as in an electride, count as an atom's unless the density has a maximum there."], "structure": {"cell": {"a": 4.004, "b": 4.055, "c": 23.478}, "sites": [["Ca", "2a", 0, 0, 0], ["Ca", "4j", 0.5, 0, 0.1424], ["Rh", "4i", 0, 0, 0.2475], ["Rh", "4j", 0.5, 0, 0.4026], ["P", "4i", 0, 0, 0.4514], ["P", "4j", 0.5, 0, 0.3058]], "relaxed_in": "r²SCAN", "starting_structure": "a guess, made by putting other elements into another crystal's structure, and relaxing or resizing it with learned potentials"}, "values": {"mean_charges_e": {"Ca": 1.41, "Rh": -0.5, "P": -0.56}, "charges_of_unlike_sites_e": {"Rh1": -0.26, "Rh2": -0.74, "P1": -0.74, "P2": -0.38}, "mean_basin_volumes_Å3": {"Ca": 12.6, "Rh": 19.6, "P": 18.7}}, "ground_state": {"method": "r²SCAN", "program": "our DFT code", "energy_above_hull_meV_per_atom": 9, "magnetic_order": "none"}, "run_times": {"this_property": ["Our DFT code, r²SCAN single point with Bader charges (11 atoms, 560 k-points): 12 s on 16 vCPUs (AMD EPYC)."]}}